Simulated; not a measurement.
{"series": "Wet etching by NH₂O⁻, with 3 further water molecules: Si(OSiH₃)₂R–OSiH₃", "what_changes": "the group R on the centre", "about": "These values are gathered from the members' own records, and the series may have further members that aren't given here. A pair of members is compared in the methods that have both. The methods disagree on it if two put it in opposite orders, each by more than any stated margin, and it's otherwise too close to tell if one is within that margin. Signs are counted likewise. A percentage is null where the mean size is within the margin. Agreement between methods doesn't show that they're right.", "quantities": [{"quantity": "the free-energy barrier at 25 °C, in kJ/mol, as the largest rise from the separate reactants, their complex or an intermediate", "methods_and_checks": ["Each cluster is a free molecule, whose name gives the bond that breaks after a dash, or as atoms 1 and 2 of its SMILES, and one step's rate isn't a film's etch rate. The functionals' values are def2-TZVPD single points by PySCF 2.15.1, in SMD water unless another continuum is named, on B3LYP-D4's structures, which a learned potential proposed, and with B3LYP-D4's vibrations. Any CCSD(T) is Psi4 1.11's DLPNO, with MP2's correction to the basis limit and ωB97M-V's solvation. The separate reactants are the cluster alone, and the etchant with its waters, each at 1 mol/L but for water, which is pure. Every method's barrier is along the path whose top is the lowest found by ωB97M-V, though it may start from a minimum beside that path, and every method's highest free energy is on that same path, which needn't be the lowest by the other methods. These calculations missed their check against measurements. ωB97M-V's barriers are 13 kJ/mol (17%) off on average for molecules in water, and order 49 of 53 clearly different pairs rightly, but its differences are about as far off as the measured ones are large. Against films' etch rates it's 27 kJ/mol (30%) off for Si, Ge and their compounds, and 44 (54%) too low for metals' oxides. It orders only 24 of 35 clear pairs of films rightly, and wrongly makes nitride faster than silica in dilute HF, and Ge slower than Si in H₂O₂."], "members": [{"member": "Si(OSiH₃)₂F–OSiH₃", "note": "Associative.", "ωB97M-V": 60.0, "PBE0-D3(BJ)": 56.4, "r²SCAN-D4": 51.2, "LC-ωPBE-D3(BJ)": 56.9, "ωB97M-V in C-PCM": 66.4}, {"member": "Si(OSiH₃)₂(CH₃)–OSiH₃", "note": "Associative.", "ωB97M-V": 50.9, "PBE0-D3(BJ)": 63.6, "r²SCAN-D4": 54.2, "LC-ωPBE-D3(BJ)": 60.1, "ωB97M-V in C-PCM": 57.6}], "agreement": {"margin": 4.0, "all methods": {"on_each_member's_sign": {"agree": 2, "disagree": 0}, "on_each_pair's_order": {"agree": 0, "disagree": 1}}, "PBE0-D3(BJ) against ωB97M-V": {"on_each_member's_sign": {"agree": 2, "disagree": 0}, "on_each_pair's_order": {"agree": 0, "disagree": 1}, "mean_difference": 4.55, "mean_absolute_difference_as_percent_of_the_mean_size": 14.7, "mean_absolute_difference_in_changes_between_members_as_percent_of_their_mean_size": 179.1}, "r²SCAN-D4 against ωB97M-V": {"on_each_member's_sign": {"agree": 2, "disagree": 0}, "on_each_pair's_order": {"agree": 0, "disagree": 0, "too_close_to_tell": 1}, "mean_difference": -2.75, "mean_absolute_difference_as_percent_of_the_mean_size": 10.9, "mean_absolute_difference_in_changes_between_members_as_percent_of_their_mean_size": 133.0}, "LC-ωPBE-D3(BJ) against ωB97M-V": {"on_each_member's_sign": {"agree": 2, "disagree": 0}, "on_each_pair's_order": {"agree": 0, "disagree": 0, "too_close_to_tell": 1}, "mean_difference": 3.05, "mean_absolute_difference_as_percent_of_the_mean_size": 11.1, "mean_absolute_difference_in_changes_between_members_as_percent_of_their_mean_size": 135.2}, "ωB97M-V in C-PCM against ωB97M-V": {"on_each_member's_sign": {"agree": 2, "disagree": 0}, "on_each_pair's_order": {"agree": 1, "disagree": 0}, "mean_difference": 6.55, "mean_absolute_difference_as_percent_of_the_mean_size": 11.8, "mean_absolute_difference_in_changes_between_members_as_percent_of_their_mean_size": 3.3}}}, {"quantity": "the path's highest free energy above the separate reactants at 25 °C, in kJ/mol", "methods_and_checks": ["Each cluster is a free molecule, whose name gives the bond that breaks after a dash, or as atoms 1 and 2 of its SMILES, and one step's rate isn't a film's etch rate. The functionals' values are def2-TZVPD single points by PySCF 2.15.1, in SMD water unless another continuum is named, on B3LYP-D4's structures, which a learned potential proposed, and with B3LYP-D4's vibrations. Any CCSD(T) is Psi4 1.11's DLPNO, with MP2's correction to the basis limit and ωB97M-V's solvation. The separate reactants are the cluster alone, and the etchant with its waters, each at 1 mol/L but for water, which is pure. Every method's barrier is along the path whose top is the lowest found by ωB97M-V, though it may start from a minimum beside that path, and every method's highest free energy is on that same path, which needn't be the lowest by the other methods. These calculations missed their check against measurements. ωB97M-V's barriers are 13 kJ/mol (17%) off on average for molecules in water, and order 49 of 53 clearly different pairs rightly, but its differences are about as far off as the measured ones are large. Against films' etch rates it's 27 kJ/mol (30%) off for Si, Ge and their compounds, and 44 (54%) too low for metals' oxides. It orders only 24 of 35 clear pairs of films rightly, and wrongly makes nitride faster than silica in dilute HF, and Ge slower than Si in H₂O₂."], "members": [{"member": "Si(OSiH₃)₂F–OSiH₃", "ωB97M-V": 49.3, "PBE0-D3(BJ)": 53.7, "r²SCAN-D4": 48.1, "LC-ωPBE-D3(BJ)": 54.0, "ωB97M-V in C-PCM": 48.8}, {"member": "Si(OSiH₃)₂(CH₃)–OSiH₃", "ωB97M-V": 50.9, "PBE0-D3(BJ)": 63.6, "r²SCAN-D4": 54.2, "LC-ωPBE-D3(BJ)": 60.1, "ωB97M-V in C-PCM": 57.6}], "agreement": {"margin": 4.0, "all methods": {"on_each_member's_sign": {"agree": 2, "disagree": 0}, "on_each_pair's_order": {"agree": 0, "disagree": 0, "too_close_to_tell": 1}}, "PBE0-D3(BJ) against ωB97M-V": {"on_each_member's_sign": {"agree": 2, "disagree": 0}, "on_each_pair's_order": {"agree": 0, "disagree": 0, "too_close_to_tell": 1}, "mean_difference": 8.55, "mean_absolute_difference_as_percent_of_the_mean_size": 17.1, "mean_absolute_difference_in_changes_between_members_as_percent_of_their_mean_size": null}, "r²SCAN-D4 against ωB97M-V": {"on_each_member's_sign": {"agree": 2, "disagree": 0}, "on_each_pair's_order": {"agree": 0, "disagree": 0, "too_close_to_tell": 1}, "mean_difference": 1.05, "mean_absolute_difference_as_percent_of_the_mean_size": 4.5, "mean_absolute_difference_in_changes_between_members_as_percent_of_their_mean_size": null}, "LC-ωPBE-D3(BJ) against ωB97M-V": {"on_each_member's_sign": {"agree": 2, "disagree": 0}, "on_each_pair's_order": {"agree": 0, "disagree": 0, "too_close_to_tell": 1}, "mean_difference": 6.95, "mean_absolute_difference_as_percent_of_the_mean_size": 13.9, "mean_absolute_difference_in_changes_between_members_as_percent_of_their_mean_size": null}, "ωB97M-V in C-PCM against ωB97M-V": {"on_each_member's_sign": {"agree": 2, "disagree": 0}, "on_each_pair's_order": {"agree": 0, "disagree": 0, "too_close_to_tell": 1}, "mean_difference": 3.1, "mean_absolute_difference_as_percent_of_the_mean_size": 7.2, "mean_absolute_difference_in_changes_between_members_as_percent_of_their_mean_size": null}}}]}